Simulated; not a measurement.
{"formula": "Ba2YSe3", "space_group": "C2/m", "property": "Bader charges", "method": {"name": "r²SCAN+rVV10, with Bader's analysis of the density", "program": "our DFT code", "known_error": "In our tests on over 100 crystals, our DFT code's and VASP's mean charges of an element differed by 0.01 e in the median, and by about 0.3 e at most, in perchlorates, where our DFT code's match a calculation with all the electrons."}, "notes": ["A Bader charge is not an oxidation state: in a salt it's usually smaller, and in an alloy it also counts how the atoms share the space.", "Our own script averages the atoms' charges, and gives any maximum of the density on a bond between two like atoms of a non-metal or metalloid to those atoms.", "Electrons between the atoms, as in an electride, count as an atom's unless the density has a maximum there."], "structure": {"cell": {"a": 7.63, "b": 13.204, "c": 7.781, "beta": 109.17}, "sites": [["Ba", "2a", 0, 0, 0], ["Ba", "2d", 0, 0.5, 0.5], ["Ba", "4g", 0, 0.3402, 0], ["Y", "4h", 0, 0.1678, 0.5], ["Se", "4i", 0.2155, 0, 0.7176], ["Se", "8j", 0.2463, 0.1786, 0.2759]], "relaxed_in": "r²SCAN+rVV10", "starting_structure": "a guess, made by putting other elements into a known structure and scaling its cell"}, "values": {"mean_charges_e": {"Ba": 1.3, "Y": 1.88, "Se": -1.49}, "mean_basin_volumes_Å3": {"Ba": 28.0, "Y": 16.7, "Se": 37.5}}, "ground_state": {"method": "r²SCAN+rVV10", "program": "our DFT code", "energy_above_hull_meV_per_atom": 34, "magnetic_order": "none"}, "run_times": {"this_property": ["Our DFT code, r²SCAN+rVV10 single point with Bader charges (12 atoms, 256 k-points): 23 s on 16 vCPUs (AMD EPYC)."]}}